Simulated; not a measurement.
{"series": "Single impacts of Ar at 50 eV on a monolayer of MoS₂, at 55° from the normal", "what_changes": "the aim, and with it the azimuth", "about": "These values are gathered from the members' own records, and the series may have further members that aren't given here. A pair of members is compared in the methods that have both. The methods disagree on it if two put it in opposite orders, each by more than any stated margin, and it's otherwise too close to tell if one is within that margin. Signs are counted likewise. A percentage is null where the mean size is within the margin. Agreement between methods doesn't show that they're right.", "quantities": [{"quantity": "the share of its energy that the projectile takes away, in %", "methods_and_checks": ["Each value is from one trajectory of a neutral atom into a slab at rest, by Born–Oppenheimer dynamics in VASP in the functional that is named. It hasn't been checked against measurements. The periodic cells are small, which can change what leaves and the damage. Such cells were tested against much larger ones with Ar, on a learned potential. Where either cell lost an atom off its top, both lost as many in about 70%. The counts of broken bonds differed by 28% of their mean. Bonds are judged by distance."], "members": [{"member": "point 1 of an evenly scattered sequence", "note": "In r²SCAN: The Ar is reflected, and keeps 14.72 eV (29.4% of its energy). Nothing else leaves within 693 fs. No bond is left broken or new. Its own record lists a doubt.", "r²SCAN": 29.4}, {"member": "point 2 of an evenly scattered sequence", "note": "In r²SCAN: The Ar is reflected, and keeps 30.65 eV (61.3% of its energy). Nothing else leaves within 701 fs. No bond is left broken or new. Its own record lists a doubt.", "r²SCAN": 61.3}]}, {"quantity": "the projectile's greatest depth beneath the host's highest atom, in Å", "methods_and_checks": ["Each value is from one trajectory of a neutral atom into a slab at rest, by Born–Oppenheimer dynamics in VASP in the functional that is named. It hasn't been checked against measurements."], "members": [{"member": "point 1 of an evenly scattered sequence", "note": "Its own record lists a doubt.", "r²SCAN": -0.78}, {"member": "point 2 of an evenly scattered sequence", "note": "Its own record lists a doubt.", "r²SCAN": -1.11}]}, {"quantity": "the greatest kinetic energy of any of the slab's atoms, in eV", "methods_and_checks": ["Each value is from one trajectory of a neutral atom into a slab at rest, by Born–Oppenheimer dynamics in VASP in the functional that is named. It hasn't been checked against measurements."], "members": [{"member": "point 1 of an evenly scattered sequence", "note": "Its own record lists a doubt.", "r²SCAN": 20.14}, {"member": "point 2 of an evenly scattered sequence", "note": "Its own record lists a doubt.", "r²SCAN": 7.12}]}, {"quantity": "the potential energy at the step with the greatest force on the projectile, in eV", "methods_and_checks": ["Single points in VASP on structures from one r²SCAN trajectory for each member, counted from the slab at rest and the projectile far away. All the methods share those structures, and what an impact leaves is partly chance, so their agreement doesn't make a jump between members a trend. No such energy has been checked against a measurement."], "members": [{"member": "point 1 of an evenly scattered sequence", "note": "Its own record lists a doubt.", "r²SCAN": 21.37, "r²SCAN+rVV10": 21.19, "PBEsol": 20.32, "RPBE": 21.95}, {"member": "point 2 of an evenly scattered sequence", "note": "Its own record lists a doubt.", "r²SCAN": 11.15, "r²SCAN+rVV10": 10.99, "PBEsol": 10.49, "RPBE": 11.49}], "agreement": {"margin": 0.2, "all methods": {"on_each_member's_sign": {"agree": 2, "disagree": 0}, "on_each_pair's_order": {"agree": 1, "disagree": 0}}, "r²SCAN+rVV10 against r²SCAN": {"on_each_member's_sign": {"agree": 2, "disagree": 0}, "on_each_pair's_order": {"agree": 1, "disagree": 0}, "mean_difference": -0.17, "mean_absolute_difference_as_percent_of_the_mean_size": 1.0, "mean_absolute_difference_in_changes_between_members_as_percent_of_their_mean_size": 0.2}, "PBEsol against r²SCAN": {"on_each_member's_sign": {"agree": 2, "disagree": 0}, "on_each_pair's_order": {"agree": 1, "disagree": 0}, "mean_difference": -0.855, "mean_absolute_difference_as_percent_of_the_mean_size": 5.3, "mean_absolute_difference_in_changes_between_members_as_percent_of_their_mean_size": 3.8}, "RPBE against r²SCAN": {"on_each_member's_sign": {"agree": 2, "disagree": 0}, "on_each_pair's_order": {"agree": 1, "disagree": 0}, "mean_difference": 0.46, "mean_absolute_difference_as_percent_of_the_mean_size": 2.8, "mean_absolute_difference_in_changes_between_members_as_percent_of_their_mean_size": 2.3}}}]}